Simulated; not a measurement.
{"material": "P-3m1 Tm₂O₂S(0001) on Fm-3m BaF₂(111)", "family": "junctions of semiconductors and insulators", "design": {"substrate": "BaF2", "film": "Tm2O2S", "fit": 1}, "method": "One abrupt interface between two stoichiometric slabs in vacuum, at 0 K, with the film strained to the substrate. Indices are on the axes of each space group's standard setting. Each crystal was relaxed beforehand in r²SCAN+rVV10 in VASP. The learned potential PET-MAD ranked its faces and endings, and with D3 chose the arrangement, and but for magnetic metals and some other magnets set the film's thinning and inner displacements and each slab's far face, which DFT holds as they are. r²SCAN+rVV10 in our DFT code (PAW, 480 eV, dipole correction) relaxed up to 6 Å on each side of the interface, and the same atoms of each slab alone, for up to three pairs of endings. The values are those of the pair with the highest work of separation less the cost of its two cuts, which is the potential's less what the bare slabs gain in DFT. Band edges are those of the unstrained bulk crystals in HSE06, plus any spin–orbit shift from r²SCAN in VASP, lined up by the atoms' potentials in each slab's middle, and followed to the interface along any field there.", "check_against_measurements": {"summary": "The valence offsets were compared with published measurements on 103 pairs, whatever face was measured, and the conduction offsets on 40, many of them derived from measured gaps. They were 0.91 and 0.93 eV off (root mean square). Half of the valence offsets were within 0.38 eV, but 19 missed by over 1 eV, and the worst by 3.9 eV. Sorted afterwards, those with a face that is said to be made neutral by a partly filled plane, or with a warning of a field, did no better than predicting no change, and those with a gap of over 6 eV were about 1.2 eV off. The work and the dipole are unchecked. About a fifth of the library was added after this comparison: most of its magnets, ordered alloys and semimetals, every crystal of over 24 atoms, and those with Pr, Nd or a noble gas.", "properties": {"valence offset": {"bar": "missed, with a mean error in a change of 0.92 eV, against a bar of 0.35 and 1.76 for predicting no change", "least_change_taken_as_resolved": "0.95 eV"}, "conduction offset": {"bar": "missed, with a mean error in a change of 0.70 eV, against a bar of 0.35 and 1.42 for predicting no change", "least_change_taken_as_resolved": "0.95 eV"}}}, "known_limit": "Where our DFT code holds a lanthanide's 4f shell in the core, it uses pslibrary's PAW files with an added f projector. That projector was set by agreement with VASP, so a repeat in VASP isn't wholly independent. Our DFT code often warns that a k-mesh, which is shifted off Γ, lacks the crystal's symmetry. For 107 bulk crystals with that warning, the HSE06 gaps were within 0.1 eV of VASP's. Its effect on the slabs is untested.", "warnings": ["The 4f electrons of Tm are held in the core, as for a trivalent atom, by pslibrary's PAW files with an added f projector that was set by agreement with VASP.", "Nothing tests how far the two crystals would react in time, or whether this interface could be grown. Other faces, endings or oxygen contents can give very different values."], "caution": "Some of these results are doubtful; see the notes after them.", "substrate": {"formula": "BaF2", "space_group": "Fm-3m", "lattice_lengths_A": [6.155, 6.155, 6.155], "face": "(111)", "cells_in_the_ending": 1, "outer_planes_before_relaxing": "F, Ba at 0.9 Å, F at 1.8 Å", "on_the_relaxed_bare_face": "each element's outermost atom lies at a depth of 0.0 Å for F and 0.8 Å for Ba", "hse06_gap_eV": 8.84, "r2scan_rvv10_gap_without_spin_orbit_coupling_eV": 7.31, "spin_orbit_coupling_included": true, "bare_ionisation_energy_eV": 8.96, "bare_electron_affinity_eV": 0.12}, "film": {"formula": "Tm2O2S", "space_group": "P-3m1", "lattice_lengths_A": [3.705, 3.705, 6.474], "face": "(0001)", "cells_in_the_ending": 1, "outer_planes_before_relaxing": "O, Tm at 0.6 Å, S at 2.4 Å", "on_the_relaxed_bare_face": "each element's outermost atom lies at a depth of 0.0 Å for O, 0.6 Å for Tm and 2.4 Å for S", "note": "The lattice lengths are the unstrained crystal's, and the bare levels the strained film's.", "hse06_gap_eV": 4.13, "r2scan_rvv10_gap_without_spin_orbit_coupling_eV": 3.45, "spin_orbit_coupling_included": true, "bare_ionisation_energy_eV": 5.84, "bare_electron_affinity_eV": 1.71}, "fit": "4 cells of Tm₂O₂S(0001) on 3 of BaF₂(111), with [2-1-10] along [1-21], in 49.2 Å² and 114 atoms; the film is strained by +1.7% and +1.7% in the plane and −1.3% along its normal", "values": {"valence_offset_eV": 4.42, "conduction_offset_eV": -0.29, "work_of_separation_J_per_m2": 0.67, "shortest_distance_across_A": 2.13, "interface_dipole_eV": 1.3, "alignment": "straddling (type I), with the lower conduction edge in Tm₂O₂S and the higher valence edge in Tm₂O₂S"}, "standard_errors": {}, "definitions": {"valence_offset_eV": "The film's valence edge less the substrate's.", "conduction_offset_eV": "The film's conduction edge less the substrate's.", "work_of_separation_J_per_m2": "The energy to part the interface into two relaxed slabs, with the film still strained.", "shortest_distance_across_A": "The shortest distance between an atom of the substrate and one of the film.", "interface_dipole_eV": "How far joining raises the film's levels against the substrate's, from where a common vacuum level puts them."}, "search": ["the learned potential PET-MAD, with D3's dispersion, relaxed 32 placings, and has a work of separation of 0.63 J/m² for this one", "BaF₂ ends, before relaxing and in one cell of its face, in F, Ba at 0.9 Å, F at 1.8 Å", "Tm₂O₂S ends, before relaxing and in one cell of its face, in O, Tm at 0.6 Å, S at 2.4 Å", "the potential has no spin, and was given Y in place of Tm"], "other_endings": [], "bonding": "shortest distance across 2.13 Å (Tm–F, the film's atom first); contacts within 1.17 times their covalent radii and 0.7 Å of both atoms' shortest: Tm–F 6.1 per nm² at 2.13–2.38 Å, O–Ba 6.1 per nm² at 2.85–3.26 Å", "structure": {"cell_A": [[0.0, 7.539, 0.0], [-6.529, -3.769, 0.0], [0.0, 0.0, 53.76]], "symbols": "F Ba F F Ba F F Ba F F Ba F F Ba F F Ba F F Ba F F Ba F F Ba F F Ba F F Ba F F Ba F F Ba F F Ba F F Ba F F Ba F F Ba F F Ba F O Tm S Tm O O Tm S Tm O O Tm S Tm O O Tm S Tm O O Tm S Tm O O Tm S Tm O O Tm S Tm O O Tm S Tm O O Tm S Tm O O Tm S Tm O O Tm S Tm O O Tm S Tm O", "substrate_atoms": 54, "positions_from_the_learned_potential_A": [[-4.35, -0.0, 7.12], [-2.18, 1.25, 7.94], [-4.35, 2.51, 8.85], [-2.18, 1.26, 10.58], [-4.36, 2.51, 11.49], [-4.35, 0.0, 12.4], [-4.35, 2.51, 14.17], [-4.35, 0.0, 15.06], [-2.18, 1.26, 15.95], [-4.35, 0.0, 17.73], [-2.18, 1.26, 18.61], [-4.35, 2.51, 19.5], [-2.18, 1.26, 21.28], [-4.36, 2.52, 22.08], [-4.37, -0.04, 23.11], [-4.4, 2.54, 24.61], [-4.44, 0.06, 25.7], [-3.93, 2.28, 27.0], [-6.53, 3.77, 7.12], [-4.36, 5.02, 7.94], [-0.0, 2.51, 8.85], [-4.35, -2.51, 10.58], [-0.0, 2.51, 11.49], [0.0, 0.0, 12.4], [-6.53, -1.26, 14.17], [0.0, 0.0, 15.06], [-4.35, -2.51, 15.95], [0.0, 0.0, 17.73], [-4.35, 5.03, 18.61], [-6.53, -1.26, 19.5], [-4.35, 5.03, 21.28], [-0.01, 2.48, 22.19], [-0.0, 7.53, 23.15], [-0.09, 2.37, 24.98], [-6.28, 3.63, 25.91], [-4.23, -2.22, 26.77], [-2.18, 3.77, 7.12], [-0.0, 5.02, 7.94], [-2.18, 6.28, 8.85], [-6.53, 1.26, 10.58], [-2.18, -1.26, 11.49], [-2.18, 3.77, 12.4], [-2.18, 6.28, 14.17], [-2.18, 3.77, 15.06], [-6.53, 1.26, 15.95], [-2.18, 3.77, 17.73], [-6.53, 1.26, 18.61], [-2.18, 6.28, 19.5], [-6.53, 1.26, 21.28], [-2.15, -1.24, 22.18], [-2.16, 3.81, 23.1], [-2.08, -1.09, 25.03], [-2.28, 3.84, 25.74], [-0.15, 4.69, 26.8], [-3.84, 2.39, 46.64], [-2.75, 0.5, 46.05], [-4.93, 0.5, 44.17], [-3.84, 2.39, 42.29], [-2.75, 0.5, 41.69], [-3.84, 2.39, 40.02], [-2.75, 0.5, 39.48], [-4.93, 0.5, 37.67], [-3.84, 2.39, 35.85], [-2.75, 0.5, 35.31], [-3.85, 2.38, 33.58], [-2.75, 0.5, 32.99], [-4.91, 0.49, 31.07], [-3.82, 2.36, 29.19], [-2.73, 0.35, 28.58], [-3.84, -1.38, 46.64], [-2.75, 4.27, 46.05], [-4.93, 4.27, 44.17], [-3.84, -1.38, 42.29], [-2.75, 4.27, 41.69], [-3.84, -1.38, 40.02], [-2.75, 4.27, 39.48], [-4.93, 4.27, 37.67], [-3.84, -1.38, 35.85], [-2.75, 4.27, 35.31], [-3.85, -1.37, 33.58], [-2.75, 4.27, 33.0], [-4.89, 4.28, 31.14], [-3.85, -1.52, 29.12], [-2.61, 4.2, 28.63], [-0.58, 4.27, 46.64], [-6.02, -1.38, 46.05], [-1.67, 2.39, 44.17], [-0.58, 4.27, 42.29], [-6.02, -1.38, 41.69], [-0.58, 4.27, 40.02], [-6.02, -1.38, 39.48], [-1.66, 2.39, 37.67], [-0.58, 4.27, 35.85], [-6.02, -1.38, 35.31], [-0.57, 4.27, 33.58], [-6.01, -1.38, 32.99], [-1.7, 2.42, 31.16], [-0.49, 4.34, 29.14], [-6.09, -1.43, 28.65], [-0.58, 0.5, 46.64], [-6.02, 2.39, 46.05], [-1.67, 6.16, 44.17], [-0.58, 0.5, 42.29], [-6.02, 2.39, 41.69], [-0.58, 0.5, 40.02], [-6.02, 2.39, 39.48], [-1.66, 6.15, 37.67], [-0.58, 0.5, 35.85], [-6.02, 2.39, 35.31], [-0.57, 0.5, 33.57], [-6.02, 2.38, 32.98], [-1.69, 6.12, 31.15], [-0.64, 0.54, 29.47], [-6.04, 2.61, 28.71]], "relaxed_positions_A": [[-4.35, -0.0, 7.12], [-2.18, 1.25, 7.94], [-4.35, 2.51, 8.85], [-2.18, 1.26, 10.58], [-4.36, 2.51, 11.49], [-4.35, 0.0, 12.4], [-4.35, 2.51, 14.17], [-4.35, 0.0, 15.06], [-2.18, 1.26, 15.95], [-4.35, 0.0, 17.73], [-2.18, 1.26, 18.61], [-4.35, 2.51, 19.5], [-2.18, 1.26, 21.28], [-4.36, 2.52, 22.11], [-4.36, -0.04, 23.12], [-4.43, 2.55, 24.62], [-4.42, 0.06, 25.74], [-3.94, 2.29, 27.01], [-6.53, 3.77, 7.12], [-4.36, 5.02, 7.94], [-0.0, 2.51, 8.85], [-4.35, -2.51, 10.58], [-0.0, 2.51, 11.49], [0.0, 0.0, 12.4], [-6.53, -1.26, 14.17], [0.0, 0.0, 15.06], [-4.35, -2.51, 15.95], [0.0, 0.0, 17.73], [-4.35, 5.03, 18.61], [-6.53, -1.26, 19.5], [-4.35, 5.03, 21.28], [-0.01, 2.48, 22.23], [0.0, 7.53, 23.12], [-0.09, 2.36, 24.97], [-6.28, 3.63, 26.01], [-4.2, -2.21, 26.8], [-2.18, 3.77, 7.12], [-0.0, 5.02, 7.94], [-2.18, 6.28, 8.85], [-6.53, 1.26, 10.58], [-2.18, -1.26, 11.49], [-2.18, 3.77, 12.4], [-2.18, 6.28, 14.17], [-2.18, 3.77, 15.06], [-6.53, 1.26, 15.95], [-2.18, 3.77, 17.73], [-6.53, 1.26, 18.61], [-2.18, 6.28, 19.5], [-6.53, 1.26, 21.28], [-2.15, -1.24, 22.22], [-2.16, 3.81, 23.11], [-2.07, -1.11, 25.01], [-2.28, 3.84, 25.78], [-0.14, 4.65, 26.83], [-3.84, 2.38, 46.36], [-2.75, 0.5, 45.77], [-4.92, 0.5, 43.89], [-3.84, 2.38, 42.01], [-2.75, 0.5, 41.41], [-3.83, 2.38, 39.74], [-2.75, 0.5, 39.2], [-4.92, 0.49, 37.39], [-3.83, 2.38, 35.57], [-2.75, 0.5, 35.03], [-3.84, 2.37, 33.37], [-2.75, 0.49, 32.82], [-4.91, 0.48, 30.93], [-3.83, 2.37, 29.14], [-2.72, 0.33, 28.5], [-3.84, -1.39, 46.36], [-2.75, 4.27, 45.77], [-4.92, 4.26, 43.89], [-3.84, -1.39, 42.01], [-2.75, 4.26, 41.41], [-3.83, -1.39, 39.74], [-2.75, 4.27, 39.2], [-4.92, 4.26, 37.39], [-3.83, -1.39, 35.57], [-2.75, 4.26, 35.03], [-3.84, -1.38, 33.37], [-2.75, 4.27, 32.83], [-4.88, 4.28, 31.01], [-3.84, -1.53, 29.06], [-2.6, 4.19, 28.59], [-0.57, 4.27, 46.36], [-6.01, -1.39, 45.77], [-1.66, 2.38, 43.89], [-0.57, 4.26, 42.01], [-6.01, -1.39, 41.41], [-0.57, 4.27, 39.74], [-6.01, -1.39, 39.2], [-1.66, 2.38, 37.39], [-0.57, 4.27, 35.57], [-6.01, -1.39, 35.03], [-0.56, 4.26, 33.37], [-6.01, -1.39, 32.82], [-1.69, 2.41, 31.04], [-0.49, 4.32, 29.08], [-6.1, -1.44, 28.6], [-0.57, 0.5, 46.36], [-6.01, 2.38, 45.77], [-1.66, 6.15, 43.89], [-0.57, 0.5, 42.01], [-6.01, 2.38, 41.41], [-0.57, 0.5, 39.74], [-6.01, 2.38, 39.2], [-1.66, 6.15, 37.39], [-0.57, 0.5, 35.57], [-6.01, 2.38, 35.03], [-0.56, 0.49, 33.36], [-6.01, 2.37, 32.82], [-1.68, 6.11, 31.02], [-0.64, 0.54, 29.41], [-6.04, 2.63, 28.66]], "largest_force_eV_per_A": 0.036}, "notes_on_the_results": {"warnings": ["The slab of Tm₂O₂S carries a field, by which its levels are put 0.15 eV higher at the interface than in its middle. The values are less sure for that.", "The joined cell has rearranged, moving an atom of F in BaF₂ by 2.1 Å, and another search could end elsewhere."]}, "run_times": ["structure search with the learned potential PET-MAD and D3 (114 atoms): 223 s on 16 vCPUs (AMD EPYC).", "r²SCAN+rVV10 potentials and edges of a bulk crystal in our DFT code, 2 runs (3 to 5 atoms): 8 to 10 s each on 16 vCPUs (AMD EPYC, Intel Xeon).", "HSE06 band edges of a bulk crystal in our DFT code (3 atoms): 6 s on 16 vCPUs (AMD EPYC).", "HSE06 band edges of a bulk crystal in our DFT code (5 atoms): 21 s on 16 vCPUs (AMD EPYC).", "r²SCAN+rVV10 relaxation of a slab in our DFT code, 3 runs (54 to 114 atoms): 129 to 999 s each on 16 vCPUs (AMD EPYC, Intel Xeon).", "r²SCAN+rVV10 single point of a slab in our DFT code, 3 runs (54 to 114 atoms): 29 to 146 s each on 16 vCPUs (AMD EPYC)."]}